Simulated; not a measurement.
{"formula": "CaPdPtAl2", "space_group": "P4/nmm", "property": "Bader charges", "method": {"name": "r²SCAN, with Bader's analysis of the density", "program": "our DFT code", "known_error": "In our tests on over 100 crystals, our DFT code's and VASP's mean charges of an element differed by 0.01 e in the median, and by about 0.3 e at most, in perchlorates, where our DFT code's match a calculation with all the electrons."}, "notes": ["Sites are numbered by element in the order of the structure's list, and are given only where an element's atoms differ by 0.05 e or more.", "A Bader charge is not an oxidation state: in a salt it's usually smaller, and in an alloy it also counts how the atoms share the space.", "Our own script averages the atoms' charges, and gives any maximum of the density on a bond between two like atoms of a non-metal or metalloid to those atoms.", "Electrons between the atoms, as in an electride, count as an atom's unless the density has a maximum there.", "The values leave out spin–orbit coupling."], "values": {"mean_charges_e": {"Ca": 1.45, "Pd": -1.69, "Pt": -3.27, "Al": 1.76}, "charges_of_unlike_sites_e": {"Al1": 1.83, "Al2": 1.68}, "mean_basin_volumes_Å3": {"Ca": 13.7, "Pd": 26.4, "Pt": 37.5, "Al": 8.1}}, "structure": {"origin_choice": 2, "cell": {"a": 4.303, "c": 10.117}, "sites": [["Ca", "2c", 0.25, 0.25, 0.2477], ["Pd", "2a", 0.75, 0.25, 0], ["Pt", "2c", 0.25, 0.25, 0.6325], ["Al", "2b", 0.75, 0.25, 0.5], ["Al", "2c", 0.25, 0.25, 0.8759]], "relaxed_in": "r²SCAN", "starting_structure": "a guess, made by putting other elements into a known structure and scaling its cell"}, "ground_state": {"method": "r²SCAN", "program": "our DFT code", "energy_above_hull_meV_per_atom": 2, "magnetic_order": "none"}, "run_times": {"this_property": ["Our DFT code, r²SCAN single point with Bader charges (10 atoms, 486 k-points): 35 s on 4 vCPUs (AMD EPYC)."]}}